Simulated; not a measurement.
{"formula": "Fr2KPbF6", "space_group": "Fm-3m", "property": "altermagnetism and spin splitting", "method": {"name": "r²SCAN", "program": "dft", "known_error": "Its classing of a given order agreed with a second analysis for all 137 antiferromagnets in our tests, so it is as sure as the calculated order and structure."}, "notes": ["These values belong to the calculated collinear order, which may well not be the real one, and another order would have others.", "The values leave out spin–orbit coupling.", "The remaining notes are on the crystal's structure and ground state.", "Nearly all the compounds of Fr from which the hull is built are copies of like elements' compounds, so a missing competing phase is likelier than usual.", "r²SCAN can choose the wrong magnetic order, or give one to a crystal that really has none."], "caution": "The crystal's structure or ground state is in some doubt; see the notes after the results.", "structure": {"cell": {"a": 9.593}, "sites": [["Fr", "8c", 0.25, 0.25, 0.25], ["K", "4a", 0, 0, 0], ["Pb", "4b", 0.5, 0.5, 0.5], ["F", "24e", 0.2665, 0, 0]], "relaxed_in": "r²SCAN", "starting_structure": "a guess, made by putting other elements into another crystal's structure, with its cell estimated from like compounds, by learned potentials and a fit to DFT's volumes"}, "values": {"is_altermagnet": false, "largest_spin_moment_within_a_sphere_μB": 0.17}, "ground_state": {"method": "r²SCAN", "program": "dft", "energy_above_hull_meV_per_atom": 16, "magnetic_order": "antiferromagnetic", "kind_of_order_is_decided_in_this_method": false}, "notes_on_the_results": {"notes": ["In the calculated order, spins are parallel out to 3.17 Å, and opposed in half of the F–F pairs at 3.62 Å and in none at 4.48 Å. The real crystal's pattern can be another.", "It isn't an altermagnet, since a translation takes one spin's atoms to the other's, which makes the two spins' bands the same at every k-point. None of the orders that were searched is one.", "The remaining notes are on the crystal's structure and ground state.", "The magnetic order is undecided, since the lowest states are too close to rank with confidence.", "The gap depends on the order: in r²SCAN and on the same k-points, another state, with a net moment of 1.0 μB per formula unit, has a gap that is 0.30 eV narrower.", "Where a spin is spread over several atoms, as here, the gap in r²SCAN was typically about half of HSE06's in our tests.", "By the formula's charges, its Pb has a partly filled s shell, so in the real crystal those ions may split into two valences, and have no moments. In our tests the lowest forms of BaBiO₃, SrBiO₃ and BiO₂ had two Bi sites and no moments."]}}